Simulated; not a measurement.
{"subject": "Segregation of F to the Σ7 (321)[-111] symmetric tilt boundary of Rh (fcc)", "series": ["Guests at the Σ7 (321)[-111] symmetric tilt boundary of Rh (fcc), in which the guest changes", "F at the grain boundaries of Rh (fcc), in which the boundary changes", "F at the Σ7 (321)[-111] symmetric tilt boundary of fcc metals, in which the host changes"], "method": "Plane-wave PAW r²SCAN, at a cutoff of 570 eV, with no spin–orbit coupling, zero-point energy or entropy. The periodic cell has 144 sites and one guest for every 0.81 nm² of the boundary, 8.5 Å from its images. Its size is fixed, and its second boundary, whose atoms are held, is 12.4 Å away. The learned potential PET-MAD proposed forms at the boundary from 62 starts. r²SCAN relaxed 7 of those forms, mostly the likeliest to be lowest. The perfect crystal, in a cell of 108 sites, was searched likewise. The starts had the guest both on sites and in holes, and an atom that it replaces goes to the perfect crystal. A guest beside a vacancy wasn't tried, and a large one may lie lower there. Relaxations ran to 0.015 eV/Å, looser than the program's default, on 5 k-points with a Gaussian smearing of 0.25 eV. Each energy is a single point on 29 k-points, at a smearing of 0.15 eV, with a search for lower electronic states, extrapolated to no smearing. In those the program solves a few k-points and interpolates to the rest, which isn't its default, and the search's trials take a coarser mesh. The other cells' meshes are about as dense. The other methods are such single points on r²SCAN's lowest structures, scaled to their own volume of Rh: PBEsol (510 eV, lengths × 0.9943) and RPBE (510 eV, lengths × 1.0142). Neighbours are an element's atoms up to 1.25 times as far as its nearest. A segregation energy is a form's energy less that of the guest's lowest form in the perfect crystal, so a negative one means that the boundary binds it. Whether the guest would dissolve or precipitate isn't tested.", "known_errors": "In our tests on 14 cases in metals, twice the area moved the lowest segregation energy by 0.04 eV on average (6% of the mean size, and at most 0.20 eV), and the change in the work of separation by 0.05 eV on average (5% of the mean size, and at most 0.39 eV). Harder searches on other potentials found a form over 0.05 eV lower, in the bulk or at the boundary, in none of 40 random cases, and on the faces in 1 of 40.", "lab_check": "This sort missed its lab check, of segregation energies in metals. Differences between guests' enthalpies in one metal were off by 0.43 eV, or 139% of their measured size. The median of three of our higher-energy boundaries stood for a polycrystal. Ours is the lowest site's energy at 0 K, while a measurement is made hot, and averages over many sites.", "clean_boundary": {"method": "r²SCAN", "crystal": "fcc", "sigma": 7, "disorientation_deg": 38.21, "energy_J_m2": 1.349, "excess_volume_A": 0.25, "work_of_separation_J_m2": 4.01, "roomiest_hole_radius_A": 2.13, "roomiest_hole_radius_in_the_bulk_A": 1.9, "repeat_in_coincidence_cells": 1, "found_by": "A search of 1,778 trials on interatomic potentials, ranked by the learned PET-MAD, varied the grains' slide, the boundary's number of atoms and its repeat, at the crystal's composition. r²SCAN relaxed the lowest candidates, and this is the lowest of those that ended soundly, or the simplest that ties with it."}, "in_the_perfect_crystal": [{"form": "in place of Rh", "r²SCAN": {"site_without_the_guest": {"neighbours": "12 Rh at a mean 2.69 Å", "Voronoi_volume_A3": 13.7}, "guest_off_that_site_A": 0.56, "guest_to_neighbours_A": {"Rh": [2.29, 2.31, 2.31, 2.75, 2.75, 2.76, 2.76, 2.77, 2.77]}, "guest_Voronoi_volume_A3": 13.7, "largest_move_of_the_host_A": 0.06, "guest_Bader_charge_e": -0.68}}, {"form": "interstitial", "r²SCAN": {"nearest_site_of_the_clean_cell_A": 1.64, "guest_to_neighbours_A": {"Rh": [1.99, 1.99, 1.99, 1.99]}, "guest_Voronoi_volume_A3": 11.0, "largest_move_of_the_host_A": 0.34, "guest_Bader_charge_e": -0.65, "above_the_lowest_eV": 1.42}}], "at_the_boundary": [{"form": "in place of Rh, 0.4 Å from the plane (the roomiest site)", "such_places_per_nm2": 7.4, "r²SCAN": {"site_without_the_guest": {"neighbours": "10 Rh at a mean 2.68 Å", "Voronoi_volume_A3": 14.9}, "guest_off_that_site_A": 0.63, "guest_to_neighbours_A": {"Rh": [2.26, 2.27, 2.33, 2.44, 2.72]}, "guest_Voronoi_volume_A3": 14.6, "largest_move_of_the_host_A": 0.18, "guest_Bader_charge_e": -0.69, "segregation_energy_eV": -1.4}}, {"form": "in place of Rh, 0.6 Å from the plane", "such_places_per_nm2": 7.4, "r²SCAN": {"site_without_the_guest": {"neighbours": "9 Rh at a mean 2.58 Å", "Voronoi_volume_A3": 14.0}, "guest_off_that_site_A": 0.74, "guest_to_neighbours_A": {"Rh": [2.14, 2.18, 2.21]}, "guest_Voronoi_volume_A3": 13.9, "largest_move_of_the_host_A": 0.23, "guest_Bader_charge_e": -0.69, "segregation_energy_eV": -1.25}}, {"form": "in place of Rh, 0.8 Å from the plane", "such_places_per_nm2": 7.4, "r²SCAN": {"site_without_the_guest": {"neighbours": "11 Rh at a mean 2.69 Å", "Voronoi_volume_A3": 14.5}, "guest_off_that_site_A": 0.74, "guest_to_neighbours_A": {"Rh": [2.23, 2.25, 2.5, 2.52, 2.65]}, "guest_Voronoi_volume_A3": 14.9, "largest_move_of_the_host_A": 0.21, "guest_Bader_charge_e": -0.7, "segregation_energy_eV": -1.18}}, {"form": "in place of Rh, 1.8 Å from the plane", "such_places_per_nm2": 7.4, "r²SCAN": {"site_without_the_guest": {"neighbours": "11 Rh at a mean 2.67 Å", "Voronoi_volume_A3": 14.2}, "guest_off_that_site_A": 0.84, "guest_to_neighbours_A": {"Rh": [2.17, 2.28, 2.31, 2.51]}, "guest_Voronoi_volume_A3": 14.3, "largest_move_of_the_host_A": 0.09, "guest_Bader_charge_e": -0.68, "segregation_energy_eV": -1.0}}, {"form": "in place of Rh, 1.4 Å from the plane", "such_places_per_nm2": 7.4, "r²SCAN": {"site_without_the_guest": {"neighbours": "12 Rh at a mean 2.74 Å", "Voronoi_volume_A3": 14.5}, "guest_off_that_site_A": 0.83, "guest_to_neighbours_A": {"Rh": [2.17, 2.28, 2.31, 2.49]}, "guest_Voronoi_volume_A3": 14.6, "largest_move_of_the_host_A": 0.11, "guest_Bader_charge_e": -0.68, "segregation_energy_eV": -0.86}}, {"form": "interstitial, 0.3 Å from the plane", "such_places_per_nm2": 7.4, "r²SCAN": {"nearest_site_of_the_clean_cell_A": 1.78, "guest_to_neighbours_A": {"Rh": [2.15, 2.16, 2.22, 2.24, 2.32]}, "guest_Voronoi_volume_A3": 11.3, "largest_move_of_the_host_A": 0.39, "guest_Bader_charge_e": -0.69, "segregation_energy_eV": -0.73}}, {"form": "in place of Rh, 3.0 Å from the plane (the tightest site)", "such_places_per_nm2": 7.4, "r²SCAN": {"site_without_the_guest": {"neighbours": "12 Rh at a mean 2.67 Å", "Voronoi_volume_A3": 13.5}, "guest_off_that_site_A": 0.54, "guest_to_neighbours_A": {"Rh": [2.25, 2.31, 2.37, 2.67, 2.72, 2.73, 2.8]}, "guest_Voronoi_volume_A3": 13.4, "largest_move_of_the_host_A": 0.12, "guest_Bader_charge_e": -0.69, "segregation_energy_eV": -0.18}}], "lowest_form": {"segregation_energy_eV": {"r²SCAN": -1.4, "PBEsol": -1.46, "RPBE": -1.29}, "agreement": "The methods agree on the sign. In r²SCAN, PBEsol and RPBE the boundary binds the guest. They span 0.17 eV, or 12% of the largest."}, "cohesion": {"method": "The cell is parted at the weakest cut that was found for the clean boundary (others may be as weak) by 13 Å of vacuum, with a dipole correction, and relaxed. The change in the work of separation is the guest's energy on the faces less that in its lowest form at the boundary (Rice and Wang's measure), so a positive one strengthens it and a negative one embrittles it. This is ideal brittle parting, with no plasticity, and it matters only as far as the guest gathers there. r²SCAN relaxed 3 of the potential's forms on the faces.", "lab_check": "This sort passed its lab check, of the sign of a guest's effect on cohesion in metals. Most of those measurements are loose, and the size of the change is unchecked.", "doubts": ["Some of these results are doubtful; see the notes after them."], "with_the_guest_in_its_lowest_form_on_or_just_under_either_face": {"form": "1.4 Å beyond the outermost plane of a face, with one Rh site left empty 3.5 Å away", "r²SCAN": {"site_without_the_guest": {"neighbours": "6 Rh at a mean 2.62 Å"}, "guest_off_that_site_A": 3.47, "guest_to_neighbours_A": {"Rh": [2.09, 2.09]}, "largest_move_of_the_host_A": 0.08, "guest_Bader_charge_e": -0.64, "change_in_work_function_eV": 0.55, "segregation_energy_eV": -4.29}, "change_in_work_of_separation_eV_per_guest": {"r²SCAN": -2.89, "PBEsol": -3.17, "RPBE": -2.97}, "at_this_coverage": {"r²SCAN": {"J_m2": -0.57, "percent_of_the_clean_work": -14.2}}, "agreement": "The methods agree on the sign. In r²SCAN, PBEsol and RPBE it lowers the work of separation of the boundary. They span 0.28 eV, or 9% of the largest."}, "with_the_guest_left_where_that_cut_finds_it": "the same form", "notes_on_the_results": {"doubts": ["In r²SCAN, on the faces, the cell without the guest is magnetic, which may be an artefact."]}}, "structure": {"about": "The lowest form at the boundary, relaxed in r²SCAN, in Å, from the guest outwards. The boundary is normal to z.", "cell": [[8.777, -4.105, 0.0], [2.194, 8.21, 0.0], [0.0, 0.0, 24.875]], "atoms": "F 0.00 0.00 0.00; Rh -0.67 -1.12 1.84; Rh 0.57 -2.19 -0.19; Rh -1.48 1.79 -0.15; Rh 1.53 1.72 0.80; Rh -1.73 0.08 -2.10; Rh -0.66 1.52 2.33; Rh 0.48 -1.34 -2.59; Rh 2.68 -0.99 -1.03; Rh 1.52 0.04 2.80; Rh -2.95 0.22 1.21; Rh 0.49 1.27 -3.03; Rh 0.50 3.13 -1.05; Rh -1.67 -2.51 -1.54; Rh 2.70 1.57 -1.54; Rh -2.78 -2.29 0.87; Rh 1.56 -2.59 2.24; Rh 3.62 0.21 1.22; Rh -1.69 2.73 -2.58; Rh -0.76 -3.93 1.15; Rh -3.92 -1.01 -1.01; Rh -0.67 -0.24 4.33; Rh -3.85 1.58 -1.49; Rh 2.66 -0.19 -3.56; Rh -2.84 3.01 1.72; Rh 1.53 2.69 3.29; Rh 3.79 -2.29 0.88; Rh 0.47 -4.00 -2.06; Rh -2.87 -1.41 3.30; Rh -1.86 4.25 -0.46; Rh 2.50 -3.93 -0.44; Rh -1.72 -1.66 -4.08; Rh -0.66 -2.88 3.77; Rh -2.86 1.22 3.78; Rh 2.70 -2.82 -3.01; Rh -0.65 4.14 2.76; Rh -1.73 0.98 -4.60; Rh 0.47 -0.48 -5.10; Rh 3.73 -1.41 3.30; Rh 4.94 1.81 -0.16; Rh 4.86 0.08 -2.08; Rh -3.92 -0.20 -3.56; Rh 1.53 -1.71 4.80; Rh 0.48 3.91 -3.58; Rh -0.67 2.41 4.82; Rh 2.67 2.44 -4.06; Rh 3.73 1.23 3.77; Rh 0.48 -3.13 -4.60; Rh 1.53 0.94 5.33; Rh 1.49 -5.22 1.72; Rh 0.48 2.15 -5.59; Rh -3.91 2.43 -4.07; Rh 3.69 -4.08 2.76; Rh 1.52 -4.35 4.28; Rh -1.70 5.38 -3.03; Rh -2.85 3.86 4.28; Rh 2.67 -1.95 -5.58; Rh -1.73 3.62 -5.10; Rh -2.86 -0.52 5.83; Rh 2.68 -5.46 -2.57; Rh -0.65 -1.99 6.32; Rh -2.83 5.61 2.26; Rh 2.66 0.67 -6.12; Rh 4.86 0.98 -4.60; Rh -2.86 -3.17 5.32; Rh -1.72 -0.80 -6.61; Rh -0.66 0.64 6.86; Rh 3.73 -0.52 5.82; Rh 1.53 3.58 5.82; Rh -3.91 -1.95 -5.58; Rh -5.05 -1.71 4.80; Rh 3.72 -3.17 5.32; Rh -1.73 -3.43 -6.13; Rh -2.85 2.12 6.31; Rh -3.92 0.67 -6.12; Rh 2.68 -4.58 -5.09; Rh 0.47 -2.26 -7.11; Rh 1.54 -0.83 7.33; Rh -1.73 1.84 -7.11; Rh 3.73 2.12 6.31; Rh 0.47 0.38 -7.63; Rh 1.53 -3.47 6.85; Rh 2.67 3.31 -6.59; Rh -0.65 3.28 7.34; Rh 1.54 1.81 7.84; Rh -3.92 3.30 -6.60; Rh 2.66 -1.09 -8.13; Rh -2.85 -2.29 7.84; Rh 0.46 3.01 -8.13; Rh -2.86 4.74 6.84; Rh 4.86 1.85 -7.10; Rh -2.85 0.36 8.36; Rh 2.66 -3.73 -7.63; Rh -5.04 -0.83 7.33; Rh -0.65 -1.11 8.87; Rh 3.74 -2.29 7.83; Rh -1.73 4.48 -7.63; Rh -3.93 -1.09 -8.14; Rh 3.74 0.36 8.36; Rh -0.65 -3.75 8.35; Rh 2.65 1.54 -8.66; Rh -1.74 -2.56 -8.67; Rh -1.74 0.07 -9.13; Rh -0.66 1.53 9.40; Rh -3.94 1.54 -8.66; Rh 0.46 -1.37 -9.65; Rh -2.85 3.00 8.86; Rh 1.53 -2.58 9.39; Rh 1.54 0.05 9.86; Rh 0.45 -4.04 -9.12; Rh -1.73 2.73 -9.65; Rh 0.42 1.24 -10.17; Rh 4.84 0.07 -9.12; Rh 1.54 -5.21 8.87; Rh -0.66 4.16 9.86; Rh 1.55 2.72 10.38; Rh -2.84 -1.38 10.37; Rh 2.62 -2.86 -10.17; Rh 2.64 -0.28 -10.69; Rh 3.75 -1.39 10.37; Rh 3.73 -4.05 9.86; Rh -0.68 -2.86 10.90; Rh -2.86 5.63 9.39; Rh -2.87 1.24 10.90; Rh 0.45 3.82 -10.69; Rh -3.94 -0.28 -10.69; Rh 2.66 -5.48 -9.65; Rh -1.63 -1.53 -11.22; Rh -0.65 -0.28 11.43; Rh 3.71 1.24 10.90; Rh -1.77 5.35 -10.17; Rh -1.82 0.96 -11.55; Rh 2.76 2.58 -11.22; Rh 0.38 -3.15 -11.55; Rh -3.82 2.58 -11.22; Rh 1.66 -1.53 11.96; Rh -0.53 2.58 11.96; Rh 1.54 -4.39 11.43; Rh -2.84 3.82 11.43; Rh 1.48 0.96 12.28; Rh 4.77 0.96 -11.55; Rh -2.91 -3.15 12.28; Rh -4.92 -1.53 11.96; Rh 3.67 -3.15 12.28"}, "run_times": ["relaxations with the learned potential PET-MAD, which propose the guest's sites, 3 runs (108 to 144 atoms): 100 to 272 s each on 16 vCPUs (AMD EPYC, Intel Xeon).", "r²SCAN relaxation, 3 runs (108 to 109 atoms): 225 to 236 s each on 8 vCPUs (AMD EPYC, Intel Xeon).", "r²SCAN single point, with a search for lower electronic states, in the DFT code, 2 runs (108 to 109 atoms): 41 to 44 s each on one H100.", "r²SCAN single point, with a search for lower electronic states, in the DFT code, 7 runs (108 to 145 atoms): 43 to 185 s each on one H200.", "PBEsol stresses of the perfect crystal, for its lattice, in the DFT code (1 atoms): 6 s on 16 vCPUs (AMD EPYC).", "PBEsol single point, with a search for lower electronic states, in the DFT code, 6 runs (108 to 144 atoms): 21 to 48 s each on one H200.", "RPBE stresses of the perfect crystal, for its lattice, in the DFT code (1 atoms): 5 s on 16 vCPUs (AMD EPYC).", "RPBE single point, with a search for lower electronic states, in the DFT code (108 atoms): 32 s on one H100.", "RPBE single point, with a search for lower electronic states, in the DFT code, 5 runs (108 to 144 atoms): 23 to 62 s each on one H200.", "r²SCAN relaxation, 9 runs (144 to 145 atoms): 338 to 742 s each on 16 vCPUs (AMD EPYC, Intel Xeon).", "r²SCAN single point, with a search for lower electronic states, in the DFT code, 8 runs (144 to 145 atoms): 1,662 to 2,455 s each on 16 vCPUs (AMD EPYC, Intel Xeon).", "r²SCAN relaxation, 8 runs (144 to 145 atoms): 29 to 49 s each on one H200."]}